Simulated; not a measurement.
{"formula": "FrRh(SO4)2", "space_group": "P-1", "property": "effective masses", "method": {"name": "r²SCAN without spin–orbit coupling or phonons, as the bare bands' conductivity masses, averaged over each edge's carriers at 300 K", "program": "The DFT code and BoltzTraP2 26.3.1"}, "notes": ["A carrier's mass is the harmonic mean over directions.", "The distance to the next band is the least at one k-point, among the states within 0.1 eV of the edge.", "Values are capped at 50 mₑ. A heavier mass is only rough, and the interpolation's noise can make it far too light.", "Coordinates of k are in the reciprocal axes of the conventional cell.", "The remaining notes are on the crystal's structure and ground state.", "Nearly all the compounds of Fr from which the hull is built are copies of like elements' compounds, so a missing competing phase is likelier than usual.", "In our tests on compounds of Rh, Ir, Pd, Pt or Au with oxygen or a halogen, the gap in r²SCAN was typically 30 to 50% narrower than HSE06's, which may itself be too wide."], "caution": "Some of these results are doubtful; see the notes after them.", "structure": {"cell": {"a": 4.806, "b": 4.908, "c": 8.983, "alpha": 74.57, "beta": 78.16, "gamma": 63.66}, "sites": [["Fr", "1a", 0, 0, 0], ["Rh", "1h", 0.5, 0.5, 0.5], ["S", "2i", 0.1776, 0.2203, 0.3258], ["O", "2i", 0.1676, 0.5881, 0.6855], ["O", "2i", 0.2239, 0.8872, 0.3576], ["O", "2i", 0.2746, 0.2678, 0.4589], ["O", "2i", 0.3355, 0.3002, 0.1764]], "relaxed_in": "r²SCAN", "starting_structure": "a guess, made by putting other elements into another crystal's structure, with its cell estimated from like compounds, by learned potentials and a fit to DFT's volumes"}, "values": {"electron_mass_mₑ": 5.1, "electron_masses_by_direction_mₑ": {"at 3° from [1−10]": 2.2, "at 2° from [110]": 8.3, "normal to the ab plane": "over 50"}, "electron_density_of_states_mass_mₑ": 8.4, "effective_density_of_conduction_states_at_300_K_per_cm3": 6.1e+20, "conduction_bottom_at": "zone-boundary point k = (0.5, 0, 0.5)", "distance_to_the_next_conduction_band_eV": 0.15, "hole_mass_mₑ": 3.5, "hole_masses_by_direction_mₑ": {"at 9° from a": 1.7, "at 15° from the normal to the ac plane": 3.6, "normal to the ab plane": "over 50"}, "hole_density_of_states_mass_mₑ": 4.8, "effective_density_of_valence_states_at_300_K_per_cm3": 2.6e+20, "valence_top_at": "zone-boundary point k = (0.5, 0.5, 0.5)", "distance_to_the_next_valence_band_eV": 0.3}, "ground_state": {"method": "r²SCAN", "program": "dft", "energy_above_hull_meV_per_atom": 0, "magnetic_order": "none"}, "notes_on_the_results": {"notes": ["Electrons, whose edge lies at the zone-boundary point k = (0.5, 0, 0.5): 2.18 mₑ at 3° from [1−10], 8.34 at 2° from [110] and 95 normal to the ab plane, with a harmonic mean of 5.09. Their density-of-states mass, with all bands and valleys, is 8.43 mₑ. At the edge's own wavevector, the next band lies 0.43 eV higher. Among the states within 0.1 eV of the edge, that vertical distance falls to about 0.15 eV.", "Holes, whose edge lies at the zone-boundary point k = (0.5, 0.5, 0.5): 1.74 mₑ at 9° from a, 3.56 at 15° from the normal to the ac plane and 480 normal to the ab plane, with a harmonic mean of 3.50. Their density-of-states mass, with all bands and valleys, is 4.77 mₑ. At the edge's own wavevector, the next band lies 0.80 eV lower. Among the states within 0.1 eV of the edge, that vertical distance falls to about 0.30 eV.", "The gap of these bands, 2.04 eV, is well under HSE06's with spin–orbit coupling, 3.61, but HSE06 can overstate the gaps of such compounds, so either may be the nearer."], "on_the_method": {"known_error": "We have no test on bands as narrow as its electrons' and holes', whose masses depend strongly on the functional, and whose real carriers often hop as small polarons."}}, "run_times": {"this_property": ["r²SCAN single point with band energies, 4 runs (12 atoms, 60 k-points): from 12 s (bands at 146 k-points) to 16 s (bands at 320 k-points) on 16 vCPUs (AMD EPYC), summing to 58 s.", "r²SCAN single point with band energies (12 atoms, 60 k-points, bands at 47 k-points): 15 s on 4 vCPUs (AMD EPYC).", "BoltzTraP2, band interpolation and Boltzmann transport (12 atoms, 4 bands, 447 irreducible k-points): 10 s on 4 vCPUs (AMD EPYC).", "Together these used 17 vCPU-minutes."]}}